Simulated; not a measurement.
{"property": "segregation of a dopant, solute or vacancy to a planar fault", "host": "InAs", "host_structure": "zinc-blende", "fault": "antiphase boundary on (1 1 0)", "guest": "S on a site of As, at a charge of +1", "series": ["Guests on sites of As at the antiphase boundary on (1 1 0) in zinc-blende InAs"], "definition": "A segregation energy is that of the cell with the guest at a site, less that with it at the reference, 7.6 Å from the fault's middle. A negative one means that the fault binds the guest. The two elements change places across the boundary, so that as built like atoms bond, as many of each. As the clean fault relaxed, its two sides moved 0.6 Å sideways from the ideal structure's. The cell has a uniform background of opposite charge, and no free carriers. The record is for this charge alone, which needn't be the stable one.", "method": "r²SCAN, with plane waves and PAW, in a fixed periodic cell of 128 sites, in which the faults lie 17 Å apart and the guest 10.6 Å from its images. The learned potential PET-MAD, which knows no charge, relaxed 16 starts, with the guest or its neighbours pushed off each site. r²SCAN relaxed every atom, from each ideal site, shaken and without symmetry. The plane waves faded out smoothly about a cutoff of 390 eV, with Gaussian smearing of 0.01 eV, and energies are taken to zero width. The k-mesh was 2×2×1, shifted off Γ. The DFT code's search for lower electronic states ran on each final structure, and included magnetic ones. HSE06 and PBEsol repeated the main sites as single points on r²SCAN's structures, at 300 and 300 eV. The structures were scaled by 0.996 for PBEsol, which brings the pure host to that functional's own volume. There is no spin–orbit coupling, and no vibration or temperature. Neighbours are listed out to 3.23 Å, or to 1.22 times the nearest one's distance if that is more.", "known_errors": "No segregation energy has been checked against a measurement. Wider or longer cells moved ten guests' energies by 0.003 eV (3%) on average, and at most by 0.019. A search with about three times the starts, and harder shakes, changed one of 32 cases drawn at random by over 0.01 eV: an interstitial H, by 0.08. None of those guests had a lone pair.", "doubts": ["Some of these results are doubtful; see the notes after them."], "segregation_energy_on_the_site_nearest_the_fault's_middle_eV": {"r2SCAN": 0.516, "HSE06": 0.501, "PBEsol": 0.463}, "agreement": "The methods agree on the sign. They span 0.053, or 11% of their mean size.", "lowest_site_near_the_fault": {"height_ang": -3.3, "segregation_energy_eV": {"r2SCAN": -0.073, "HSE06": -0.075, "PBEsol": -0.067}}, "sites": [{"height_ang": -1.09, "segregation_energy_eV": {"r2SCAN": 0.516, "HSE06": 0.501, "PBEsol": 0.463}, "r2SCAN": {"without_the_guest": {"neighbours_ang": "1 As at 2.455, 2 In at 2.674, 1 In at 2.696", "bader_charge_e": -0.57}, "neighbours_ang": "1 As at 2.352, 2 In at 2.730, 1 In at 2.784", "move_off_the_site_ang": 0.07, "bader_charge_e": -0.83, "gap_on_a_mesh_that_misses_the_band_edges_eV": 0.88}}, {"height_ang": -3.3, "segregation_energy_eV": {"r2SCAN": -0.073, "HSE06": -0.075, "PBEsol": -0.067}, "r2SCAN": {"without_the_guest": {"neighbours_ang": "1 In at 2.636, 3 In at 2.642", "bader_charge_e": -0.85}, "neighbours_ang": "1 In at 2.653, 2 In at 2.671, 1 In at 2.677", "move_off_the_site_ang": 0.03, "bader_charge_e": -1.0, "gap_on_a_mesh_that_misses_the_band_edges_eV": 1.05}}, {"height_ang": -5.38, "segregation_energy_eV": {"r2SCAN": 0.027}, "r2SCAN": {"without_the_guest": {"neighbours_ang": "2 In at 2.645, 1 In at 2.651, 1 In at 2.658", "bader_charge_e": -0.84}, "neighbours_ang": "3 In at 2.677, 1 In at 2.699", "move_off_the_site_ang": 0.02, "bader_charge_e": -0.99, "gap_on_a_mesh_that_misses_the_band_edges_eV": 1.09}}, {"height_ang": -7.61, "role": "the reference", "stands_at_eV": 0.0, "r2SCAN": {"without_the_guest": {"neighbours_ang": "1 In at 2.640, 3 In at 2.647", "bader_charge_e": -0.84}, "neighbours_ang": "1 In at 2.668, 3 In at 2.681", "move_off_the_site_ang": 0.01, "bader_charge_e": -0.99, "gap_on_a_mesh_that_misses_the_band_edges_eV": 1.16}}], "clean_fault_r2SCAN": {"energy_mJ_per_m2": 436, "expansion_along_the_normal_ang": 0.04, "volume_for_each_site_ang3": 28.57}, "perfect_crystal_r2SCAN": {"space_group": "F-43m (216)", "unstrained_cell_to_which_the_indices_refer": {"a_ang": 6.109, "b_ang": 6.109, "c_ang": 6.109, "alpha": 90.0, "beta": 90.0, "gamma": 90.0}, "bulk_modulus_at_fixed_shape_and_sites_GPa": 57, "unstrained_gap_eV": 0.09}, "structures_r2SCAN": {"about": "The atoms are those nearest the guest, in Å from it, with z along the fault's normal.", "cell_ang": [[8.64, -6.109, 0.0], [8.64, 6.109, 0.0], [0.0, 0.0, 34.639]], "at_a_height_of_-1.09_ang": ["S 0.000 0.000 0.000", "As 0.000 1.054 2.102", "In -2.178 -1.645 0.037", "In 2.179 -1.645 0.037", "In 0.000 1.624 -2.262", "In -2.180 2.664 2.082", "In 2.180 2.664 2.082", "As -2.142 -2.966 -2.246", "As 2.142 -2.966 -2.246", "As -4.307 -0.029 -0.040", "As 4.308 -0.029 -0.040", "In 0.000 -0.596 4.293", "As 0.000 0.012 -4.337", "As -2.168 3.108 -2.240", "As 2.168 3.108 -2.240", "In 2.123 -3.446 2.148", "In -2.123 -3.447 2.148"], "at_the_reference": ["S 0.000 0.000 0.000", "In 0.000 1.542 2.178", "In 2.190 -1.543 0.064", "In -2.190 -1.543 0.064", "In 0.000 1.546 -2.191", "As 2.137 -3.033 -2.105", "As -2.137 -3.032 -2.105", "As -2.165 3.045 -2.078", "As 2.165 3.045 -2.078", "As -0.001 -0.002 4.290", "As 4.310 0.025 -0.007", "As -4.310 0.025 -0.007", "As -0.001 -0.009 -4.314", "As 2.138 -3.031 2.237", "As -2.138 -3.031 2.237", "As 2.164 3.048 2.215", "As -2.165 3.048 2.215"]}, "notes_on_the_results": {"doubts": ["The two farthest sites differ by 0.027 eV, or 5% of the largest energy near the fault, so the reference is that uncertain."]}, "run_times": ["r²SCAN relaxation of the perfect crystal, in the DFT code (2 atoms): 10 s on 8 vCPUs (AMD EPYC).", "a search of a boundary's structures on the learned potential PET-MAD (32 atoms): 30 s on 16 vCPUs (AMD EPYC).", "r²SCAN relaxation of a fault, with single points of it and of the perfect crystal, in the DFT code (32 atoms): 606 s on 16 vCPUs (AMD EPYC 9755).", "a search of a guest's sites and forms on the learned potential PET-MAD (128 atoms): 48 s on 16 vCPUs (AMD EPYC).", "r²SCAN runs of the wide cell without a guest, in the DFT code, 2 runs (128 atoms): 22 to 507 s each on 16 vCPUs (AMD EPYC, Intel Xeon).", "r²SCAN relaxation and single point of a guest at one site, in the DFT code, 4 runs (128 atoms): 253 to 565 s each on 16 vCPUs (AMD EPYC, Intel Xeon).", "HSE06 single points on r²SCAN's structures, in the DFT code (128 atoms): 2,034 s on 32 vCPUs (AMD EPYC 9755).", "PBEsol search for the perfect crystal's volume, in the DFT code (2 atoms): 4 s on 8 vCPUs (AMD EPYC).", "PBEsol single points on r²SCAN's structures, in the DFT code, 3 runs (128 atoms): 257 to 375 s each on 16 vCPUs (Intel Xeon)."]}